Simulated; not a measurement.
{"reaction": "MoO2Cl2 + CH3OH → MoO2(CH3O)Cl + HCl", "what": "Protolysis in the gas: the CH3O of CH3OH takes the place of Cl on Mo, and that leaves with its H.", "about": "One reaction of two uncharged molecules in the gas. The first is a precursor for atomic layer or chemical vapour deposition, a fragment of one or the product of its earlier exchanges, and the other a co-reactant, etchant, by-product or radical that it may meet. Such reactions run where doses overlap, and are only analogues of those on a surface. The reaction was listed by rule, so the same pair may react faster in another way, and its molecules may never have been made. Each is taken as a monomer, though some, such as BH3 and many of Al's, dimerise. Formulas show which atoms are joined, and no multiple bonds.", "method": {"program": "PySCF 2.15.1, in Gaussian basis sets with density fitting. Elements beyond Kr have scalar-relativistic core potentials, and lighter ones no relativity.", "search": "The learned potential OrbMol-v2 searched each molecule's shapes, conformers and spins. It sought the path from random guesses with the bonds half made, and by drawing the free molecules together, and followed each saddle down on both sides. Isomers of one complex are taken to interconvert freely.", "structures": "The lowest few forms of each molecule and the lowest path's saddles were relaxed in ωB97X-D3(BJ), in def2-TZVP with def2-SVP on C and H. So were that path's intermediates, and the reactants' complex and the deepest one where the potential binds them by over 34 kJ/mol, in one whole spin. That functional also gave the harmonic vibrations (by finite differences), the dipoles, the Mayer bond orders and the Hirshfeld charges, whose free atoms are spherical, spin-restricted Hartree–Fock ones.", "energies": "Single points on those structures in def2-TZVPD, with no counterpoise correction. ωB97M-V is the main method, and each molecule has the spin that is lowest in it. Open shells are unrestricted, and so is a singlet saddle, pair's complex or molecule with a partly filled d shell, where ωB97X-D3(BJ) finds that lower. Those states were tested for stability only in that functional, from which the others start. The d⁰ molecules of Cr, Ru and Os were tested too, unless a doubt says otherwise, but are taken as open shells only where all four functionals prefer that by 8 kJ/mol or more, since exact exchange favours it. Other singlet molecules are restricted and untested. r²SCAN has no exact exchange, and usually puts barriers too low. Spin–orbit coupling is left out, but for the levels of free O, OH and halogen atoms, which are from separate first-order PBE0 runs in our DFT code.", "CCSD(T)": "On restricted Hartree–Fock orbitals with a frozen core, in def2-TZVPP, plus MP2's change on going to def2-QZVPP. It isn't extrapolated to a complete basis. Transition metals' outer s and p shells, and the d shells of Ga to Br and In to I, are correlated in these valence bases with no counterpoise correction, which overbinds their saddles and complexes (by up to 26 kJ/mol, or 39%, in a few tests in MP2).", "thermal_terms": "Ideal gases at 1 bar, of rigid rotors with unscaled harmonic vibrations, each in one conformer. The entropy of modes under about 100 cm⁻¹ is damped by Grimme's formula. All the methods share these terms.", "rates": "Transition-state theory from the free reactants over each saddle, with Eckart's tunnelling. That is in series with their meeting, as hard spheres 5 Å across, and with the products' parting, by detailed balance with such a meeting (or for a single product, with its falling apart at kT/h). They're forward rates, in the limit of high pressure, with any complex in a steady state. An error of 10 kJ/mol changes one eightfold at 300 °C. The shared entropies' error can be tenfold too, and isn't in the spread."}, "known_errors": ["Against measurements on small molecules, ωB97M-V missed three of our five marks. Its reaction enthalpies are off by 7 kJ/mol on average (8%) in 27 cases with no transition metal, which passed, and by 20 (24%) in 14 with one, which missed. Its 16 rates of abstraction are off threefold on average, which passed. Its 12 other rates are off twentyfold, and their changes between like cases by 106%, which missed. The worst are its only two of transition metals: Ti(NMe2)4 with NH3 is ten million times too slow, for no known reason, and Fe(CO)4 with H2, which changes spin, 20,000 times too fast. Its 20 activation energies are off by 7 kJ/mol (42%), which missed. In that order CCSD(T), which lacks that Ti case, is off by 6%, 16%, elevenfold, eightfold and 21%. Four more cases have no calculated rate. Nearly all the rates are of silanes and germanes, and none is of Mo, W, Ru, Rh or Ir, nor of an exchange between centres, a silylation, an addition to an oxo or a transfer of O.", "In 47 random cases with a rate, most of them small, a separate search from other random starts gave one over ten times higher in 1 (2%), by 300,000 times, and over ten times lower in 2.", "DFT refines only the potential's lowest saddle for a stage, unless that fails. "], "molecules": {"MoO2Cl2": {"spin": "singlet", "reacting_bonds": ["Mo–Cl 2.24 Å, order 1.00"], "charges_e": ["Mo +0.89"], "dipole_D": 1.02, "symmetry_number": 2}, "CH3OH": {"spin": "singlet", "reacting_bonds": ["H–O 0.96 Å, order 0.98"], "dipole_D": 1.78, "symmetry_number": 1}, "MoO2(CH3O)Cl": {"spin": "singlet", "reacting_bonds": ["Mo–O 1.84 Å, order 0.94"], "charges_e": ["Mo +0.94"], "dipole_D": 3.64, "symmetry_number": 1}, "HCl": {"spin": "singlet", "reacting_bonds": ["H–Cl 1.28 Å, order 0.99"], "dipole_D": 1.26, "symmetry_number": 1}}, "reaction_enthalpy_at_298_K_kJ_mol": {"ωB97M-V": 2.0, "PW6B95-D3(BJ)": 5.6, "PBE0-D3(BJ)": 6.3, "r²SCAN-D4": 1.6, "CCSD(T)": 5.2, "range": "4.7 kJ/mol, of values near zero", "signs": "too near zero to tell"}, "of_which_zero_point_kJ_mol": -10.4, "reaction_entropy_at_298_K_J_mol_K": -4.1, "ωB97M-V_reaction_free_energy_at_1_bar_kJ_mol": {"100 °C": 4.0, "200 °C": 5.1, "300 °C": 6.1, "400 °C": 7.2}, "paths": [{"whole_spin": "singlet", "tries": 192, "path": "The lowest found. A lower one may exist.", "stages": [{"saddle_between": "the reactants' complex and the products' complex, by descents in DFT", "imaginary_mode_cm-1": "681i", "enthalpy_over_the_free_reactants_at_298_K_kJ_mol": {"ωB97M-V": 26.7, "PW6B95-D3(BJ)": 31.1, "PBE0-D3(BJ)": 23.4, "r²SCAN-D4": 15.1, "CCSD(T)": 25.3, "range": "16.0 kJ/mol, 66% of their mean size", "signs": "agree"}, "of_which_zero_point_kJ_mol": -9.2, "entropy_at_298_K_J_mol_K": -159.4, "parting": ["Mo–Cl 2.76 Å, order 0.44", "H–O 1.30 Å, order 0.30"], "forming": ["Mo–O 1.98 Å, order 0.63", "H–Cl 1.47 Å, order 0.62"], "charge_on_the_first_reactants_atoms_e": -0.07, "structure_Å": "Mo 0.00 0.00 0.00; Cl -1.42 1.27 -2.00; Cl -1.23 1.27 1.41; O 0.49 -1.26 0.97; O 1.40 0.78 -0.42; C -0.18 -2.44 -1.88; H 0.06 -3.05 -0.99; H -0.98 -2.94 -2.45; H 0.71 -2.33 -2.51; O -0.66 -1.16 -1.46; H -1.14 -0.16 -2.12"}], "lowest_complexes_found": [{"what": "the reactants' complex", "enthalpy_over_the_free_reactants_at_298_K_kJ_mol": {"ωB97M-V": -47.8, "PW6B95-D3(BJ)": -42.3, "PBE0-D3(BJ)": -41.4, "r²SCAN-D4": -44.4, "range": "6.4 kJ/mol, 15% of their mean size", "signs": "agree"}, "entropy_at_298_K_J_mol_K": -151.2, "parting": ["Mo–Cl 2.30 Å, order 0.91", "H–O 0.97 Å, order 0.94"], "forming": ["Mo–O 2.41 Å, order 0.24", "H–Cl 2.59 Å, order 0.00"], "charge_on_the_first_reactants_atoms_e": -0.15}]}], "rates": {"°C": [100, 200, 300, 400], "log10_rate_constant_cm3_per_molecule_and_s": {"ωB97M-V": [-18.4, -17.5, -16.9, -16.5], "PW6B95-D3(BJ)": [-19.0, -18.0, -17.3, -16.8], "PBE0-D3(BJ)": [-17.9, -17.2, -16.6, -16.2], "r²SCAN-D4": [-16.8, -16.2, -15.9, -15.6], "CCSD(T)": [-18.2, -17.4, -16.8, -16.4], "range": [2.2, 1.8, 1.4, 1.2]}, "ωB97M-V_log10_chance_per_collision": [-9.0, -8.2, -7.6, -7.2], "ωB97M-V_limited_at_300_°C_by": "a saddle", "ωB97M-V_tunnelling_factor_at_the_highest_saddle": [1.4, 1.2, 1.2, 1.1]}, "run_times": ["search over shapes, conformers and spins, with the learned potential OrbMol-v2, 4 runs (2 to 9 atoms): 10 to 31 s each on 4 vCPUs (AMD EPYC).", "ωB97X-D3(BJ) relaxations and vibrations, and single points in four functionals, in PySCF, 2 runs (5 to 9 atoms): 182 to 305 s each on 8 vCPUs (AMD EPYC, Intel Xeon).", "ωB97X-D3(BJ) relaxations and vibrations, and single points in four functionals, in PySCF, 2 runs (2 to 6 atoms): 8 to 31 s each on 4 vCPUs (AMD EPYC).", "search for a reaction's path, with the learned potential OrbMol-v2, 2 runs (11 atoms): 221 to 273 s each on 16 vCPUs (AMD EPYC, Intel Xeon).", "ωB97X-D3(BJ) saddle search and vibrations, and single points in four functionals, in PySCF (11 atoms): 1,379 s on 8 vCPUs (AMD EPYC).", "ωB97X-D3(BJ) relaxation of a complex, its vibrations, and single points in four functionals, in PySCF (11 atoms): 1,023 s on 8 vCPUs (AMD EPYC).", "CCSD(T) in a triple-zeta basis, and MP2 in that and a quadruple-zeta one, in PySCF, 2 runs (9 to 11 atoms): 751 to 1,335 s each on 16 vCPUs (AMD EPYC).", "CCSD(T) in a triple-zeta basis, and MP2 in that and a quadruple-zeta one, in PySCF (5 atoms): 304 s on 8 vCPUs (AMD EPYC).", "CCSD(T) in a triple-zeta basis, and MP2 in that and a quadruple-zeta one, in PySCF, 2 runs (2 to 6 atoms): 4 to 21 s each on 4 vCPUs (AMD EPYC)."]}